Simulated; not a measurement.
{"material": "Pnma NdGaO₃(001) on Pnma LaRhO₃(100)", "family": "junctions of semiconductors and insulators", "design": {"substrate": "LaRhO3", "film": "NdGaO3", "fit": 1}, "method": "One abrupt interface between two stoichiometric slabs in vacuum, at 0 K, with the film strained to the substrate. Indices are on the axes of each space group's standard setting. Each crystal was relaxed beforehand in r²SCAN+rVV10 in VASP. The learned potential PET-MAD ranked its faces and endings, and with D3 chose the arrangement, and but for magnetic metals and some other magnets set the film's thinning and inner displacements and each slab's far face, which DFT holds as they are. r²SCAN+rVV10 in our DFT code (PAW, 480 eV, dipole correction) relaxed up to 6 Å on each side of the interface, and the same atoms of each slab alone, for up to three pairs of endings. The values are those of the pair with the highest work of separation less the cost of its two cuts, which is the potential's less what the bare slabs gain in DFT. Band edges are those of the unstrained bulk crystals in HSE06, plus any spin–orbit shift from r²SCAN in VASP, lined up by the atoms' potentials in each slab's middle, and followed to the interface along any field there.", "check_against_measurements": {"summary": "The valence offsets were compared with published measurements on 103 pairs, whatever face was measured, and the conduction offsets on 40, many of them derived from measured gaps. They were 0.91 and 0.93 eV off (root mean square). Half of the valence offsets were within 0.38 eV, but 19 missed by over 1 eV, and the worst by 3.9 eV. Sorted afterwards, those with a face that is said to be made neutral by a partly filled plane, or with a warning of a field, did no better than predicting no change, and those with a gap of over 6 eV were about 1.2 eV off. The work and the dipole are unchecked. About a fifth of the library was added after this comparison: most of its magnets, ordered alloys and semimetals, every crystal of over 24 atoms, and those with Pr, Nd or a noble gas.", "properties": {"valence offset": {"bar": "missed, with a mean error in a change of 0.92 eV, against a bar of 0.35 and 1.76 for predicting no change", "least_change_taken_as_resolved": "0.95 eV"}, "conduction offset": {"bar": "missed, with a mean error in a change of 0.70 eV, against a bar of 0.35 and 1.42 for predicting no change", "least_change_taken_as_resolved": "0.95 eV"}}}, "warnings": ["The 4f electrons of Nd are held in the core, as for a trivalent atom, by pslibrary's PAW files with an added f projector that was set by agreement with VASP.", "In real NdGaO₃, 4f levels can lie inside this gap, which may then be narrower by half an eV or more, and neither code has them.", "Nothing tests how far the two crystals would react in time, or whether this interface could be grown. Other faces, endings or oxygen contents can give very different values."], "caution": "Some of these results are doubtful; see the notes after them.", "substrate": {"formula": "LaRhO3", "space_group": "Pnma", "lattice_lengths_A": [5.721, 7.881, 5.514], "face": "(100)", "cells_in_the_ending": 1, "outer_planes_before_relaxing": "O₂, LaO at 0.9 Å, Rh₂O at 1.2 Å, La at 1.5 Å", "on_the_relaxed_bare_face": "each element's outermost atom lies at a depth of 0.0 Å for O, 0.6 Å for La and 1.0 Å for Rh", "hse06_gap_eV": 2.15, "r2scan_rvv10_gap_without_spin_orbit_coupling_eV": 0.87, "spin_orbit_coupling_included": true, "bare_ionisation_energy_eV": 5.56, "bare_electron_affinity_eV": 3.41}, "film": {"formula": "NdGaO3", "space_group": "Pnma", "lattice_lengths_A": [5.503, 7.708, 5.423], "face": "(001)", "cells_in_the_ending": 1, "outer_planes_before_relaxing": "O₂, O at 0.7 Å, Nd₂Ga₂ at 1.1 Å, O at 1.6 Å", "on_the_relaxed_bare_face": "each element's outermost atom lies at a depth of 0.0 Å for O, 0.9 Å for Nd and 1.0 Å for Ga", "note": "The lattice lengths are the unstrained crystal's, and the bare levels the strained film's.", "hse06_gap_eV": 5.67, "r2scan_rvv10_gap_without_spin_orbit_coupling_eV": 4.63, "spin_orbit_coupling_included": true, "bare_ionisation_energy_eV": 7.6, "bare_electron_affinity_eV": 1.93}, "fit": "1 cell of NdGaO₃(001) on 1 of LaRhO₃(100), with [100] along [001], in 43.5 Å² and 150 atoms; the film is strained by +2.2% and +0.2% in the plane and −1.6% along its normal", "values": {"valence_offset_eV": -1.63, "conduction_offset_eV": 1.89, "work_of_separation_J_per_m2": 3.33, "shortest_distance_across_A": 1.98, "interface_dipole_eV": 0.41, "alignment": "straddling (type I), with the lower conduction edge in LaRhO₃ and the higher valence edge in LaRhO₃"}, "standard_errors": {"work_of_separation_J_per_m2": 0.06, "valence_offset_eV": 0.03, "conduction_offset_eV": 0.03, "interface_dipole_eV": 0.21}, "definitions": {"valence_offset_eV": "The film's valence edge less the substrate's.", "conduction_offset_eV": "The film's conduction edge less the substrate's.", "work_of_separation_J_per_m2": "The energy to part the interface into two relaxed slabs, with the film still strained.", "shortest_distance_across_A": "The shortest distance between an atom of the substrate and one of the film.", "interface_dipole_eV": "How far joining raises the film's levels against the substrate's, from where a common vacuum level puts them.", "standard_errors": "Rough allowances for tied endings, a field in a slab, charge in r²SCAN's bands or a semimetal's gap on the k-mesh. They aren't statistical, and leave out the method's own error."}, "search": ["the learned potential PET-MAD, with D3's dispersion, relaxed 80 placings of 4 pairs of endings, and has a work of separation of 3.26 J/m² for this one", "LaRhO₃ ends, before relaxing and in one cell of its face, in O₂, LaO at 0.9 Å, Rh₂O at 1.2 Å, La at 1.5 Å", "NdGaO₃ ends, before relaxing and in one cell of its face, in O₂, O at 0.7 Å, Nd₂Ga₂ at 1.1 Å, O at 1.6 Å", "the potential has no spin, and was given La in place of Nd"], "other_endings": ["in the same DFT with LaRhO₃ ending in O, O at 0.6 Å, LaO at 1.5 Å, Rh₂O at 1.8 Å (the cut goes through a plane of O₂, and leaves it partly filled, with O) and NdGaO₃ ending in O, O at 0.4 Å, O at 1.1 Å, Nd₂Ga₂ at 1.6 Å (the cut goes through a plane of O₂, and leaves it partly filled, with O), which ranks 0.01 J/m² behind: valence offset −1.58 eV, conduction offset +1.95 eV, dipole +0.16 eV and work of separation 3.44 J/m², with a bare ionisation energy of 6.24 eV for LaRhO₃, a bare ionisation energy of 7.98 eV for NdGaO₃ and Ga–O nearest across (its joined cell's furthest atom, of O, moved 0.54 Å; less sure, for a rearranged bare slab)", "in the same DFT with NdGaO₃ ending in O, O at 0.4 Å, O at 1.1 Å, Nd₂Ga₂ at 1.6 Å (the cut goes through a plane of O₂, and leaves it partly filled, with O), which ranks 0.02 J/m² behind: valence offset −1.58 eV, conduction offset +1.95 eV, dipole +0.84 eV and work of separation 3.32 J/m², with a bare ionisation energy of 7.98 eV for NdGaO₃ and Ga–O nearest across (its joined cell's furthest atom, of O, moved 2.81 Å; less sure, for states deep in a bare slab's gap and a rearranged joined cell)", "another pair of endings ties with the first, in this ranking or in the potential's alone, so its values could have come first"], "bonding": "shortest distance across 1.98 Å (Ga–O, the film's atom first); contacts within 1.17 times their covalent radii and 0.7 Å of both atoms' shortest: Ga–O 4.6 per nm² at 1.98 Å, O–Rh 4.6 per nm² at 2.04 Å, O–La 6.9 per nm² at 2.46–2.65 Å, Nd–O 9.2 per nm² at 2.46–3.05 Å", "structure": {"cell_A": [[5.514, 0.0, 0.0], [0.0, 7.881, 0.0], [0.0, 0.0, 56.0]], "symbols": "O O La O Rh Rh O La O O O O La O Rh Rh O La O O O O La O Rh Rh O La O O O O La O Rh Rh O La O O O O La O Rh Rh O La O O O O La O Rh Rh O La O O O O La O Rh Rh O La O O O O La O Rh Rh O La O O O O O Nd Ga Ga Nd O O O O O O Nd Ga Ga Nd O O O O O O Nd Ga Ga Nd O O O O O O Nd Ga Ga Nd O O O O O O Nd Ga Ga Nd O O O O O O Nd Ga Ga Nd O O O O O O Nd Ga Ga Nd O O O", "substrate_atoms": 80, "positions_from_the_learned_potential_A": [[4.57, 3.78, 7.54], [4.58, 0.15, 7.53], [5.46, 5.91, 8.18], [2.37, 1.97, 8.35], [2.92, 0.08, 8.58], [2.91, 3.85, 8.59], [3.23, 5.91, 8.63], [5.48, 1.97, 8.69], [1.1, 4.31, 9.62], [1.1, 7.5, 9.62], [3.77, 3.63, 10.36], [3.77, 0.32, 10.35], [2.62, 5.91, 11.01], [0.52, 1.97, 11.1], [0.0, 0.0, 11.33], [0.0, 3.94, 11.33], [4.97, 5.91, 11.48], [2.8, 1.97, 11.75], [1.66, 4.32, 12.52], [1.66, 7.5, 12.53], [4.44, 3.55, 13.08], [4.44, 0.39, 13.08], [0.08, 5.91, 13.88], [2.22, 1.97, 14.1], [2.76, 0.0, 14.23], [2.76, 3.94, 14.23], [3.29, 5.91, 14.36], [5.43, 1.97, 14.58], [1.08, 4.33, 15.38], [1.08, 7.49, 15.38], [3.83, 3.55, 15.94], [3.83, 0.39, 15.94], [2.67, 5.91, 16.74], [0.54, 1.97, 16.96], [0.0, 0.0, 17.09], [0.0, 3.94, 17.09], [4.98, 5.91, 17.22], [2.84, 1.97, 17.44], [1.68, 4.33, 18.24], [1.68, 7.49, 18.24], [4.44, 3.55, 18.8], [4.44, 0.39, 18.8], [0.08, 5.91, 19.6], [2.22, 1.97, 19.82], [2.76, 0.0, 19.95], [2.76, 3.94, 19.95], [3.29, 5.91, 20.08], [5.43, 1.97, 20.3], [1.08, 4.33, 21.1], [1.08, 7.49, 21.1], [3.83, 3.55, 21.67], [3.83, 0.39, 21.67], [2.67, 5.91, 22.46], [0.54, 1.97, 22.68], [0.0, 0.0, 22.81], [0.0, 3.94, 22.81], [4.98, 5.91, 22.94], [2.84, 1.97, 23.16], [1.68, 4.33, 23.96], [1.68, 7.49, 23.96], [4.44, 3.54, 24.53], [4.44, 0.4, 24.54], [0.09, 5.91, 25.31], [2.21, 1.97, 25.59], [2.76, 7.87, 25.67], [2.76, 3.95, 25.67], [3.3, 5.91, 25.85], [5.42, 1.97, 26.03], [1.09, 4.35, 26.82], [1.1, 7.47, 26.82], [3.83, 3.57, 27.37], [3.82, 0.37, 27.37], [2.65, 5.91, 28.23], [0.47, 1.97, 28.52], [5.49, 7.85, 28.51], [5.49, 3.97, 28.51], [4.96, 5.91, 28.74], [2.8, 1.97, 28.76], [1.58, 4.3, 29.73], [1.58, 7.53, 29.74], [0.91, 0.04, 48.46], [0.91, 3.91, 48.47], [2.9, 5.92, 47.76], [5.42, 1.98, 47.56], [2.51, 4.0, 47.46], [2.51, 7.83, 47.46], [5.51, 5.92, 47.54], [2.8, 1.97, 47.4], [4.21, 7.77, 46.4], [4.21, 4.06, 46.41], [1.51, 7.64, 45.84], [1.51, 4.18, 45.84], [0.05, 1.97, 45.1], [2.87, 5.92, 44.84], [5.44, 3.94, 44.77], [5.44, 0.01, 44.77], [2.59, 1.97, 44.84], [5.32, 5.91, 44.51], [3.84, 0.27, 43.66], [3.84, 3.68, 43.66], [1.06, 0.22, 43.15], [1.06, 3.73, 43.15], [2.61, 5.91, 42.41], [5.22, 1.97, 42.13], [2.71, 3.94, 42.07], [2.71, 0.0, 42.07], [0.19, 5.91, 42.02], [2.8, 1.97, 41.73], [4.35, 7.67, 40.99], [4.35, 4.16, 40.99], [1.59, 7.67, 40.49], [1.59, 4.16, 40.48], [0.04, 1.97, 39.75], [2.95, 5.91, 39.46], [5.46, 3.94, 39.4], [5.46, 0.0, 39.4], [2.46, 1.97, 39.35], [5.37, 5.91, 39.06], [3.82, 0.22, 38.32], [3.82, 3.73, 38.32], [1.06, 0.22, 37.82], [1.06, 3.73, 37.82], [2.61, 5.91, 37.08], [5.22, 1.97, 36.79], [2.71, 3.94, 36.74], [2.71, 0.0, 36.74], [0.19, 5.91, 36.68], [2.8, 1.97, 36.39], [4.3, 7.71, 35.59], [4.3, 4.12, 35.59], [1.56, 7.61, 35.17], [1.56, 4.21, 35.17], [0.13, 1.97, 34.23], [2.84, 5.92, 33.96], [5.48, 3.98, 34.03], [5.49, 7.85, 34.03], [2.61, 1.98, 33.98], [5.28, 5.91, 33.78], [3.95, 0.3, 32.84], [3.94, 3.65, 32.84], [1.2, 7.83, 32.48], [1.2, 4.0, 32.48], [3.05, 5.92, 31.48], [5.47, 1.97, 31.42], [2.75, 3.97, 31.3], [2.75, 7.86, 31.3], [0.05, 5.91, 31.17], [2.44, 1.97, 31.21], [4.32, 0.28, 30.14], [4.32, 3.67, 30.15]], "relaxed_positions_A": [[4.57, 3.78, 7.54], [4.58, 0.15, 7.53], [5.46, 5.91, 8.18], [2.37, 1.97, 8.35], [2.92, 0.08, 8.58], [2.91, 3.85, 8.59], [3.23, 5.91, 8.63], [5.48, 1.97, 8.69], [1.1, 4.31, 9.62], [1.1, 7.5, 9.62], [3.77, 3.63, 10.36], [3.77, 0.32, 10.35], [2.62, 5.91, 11.01], [0.52, 1.97, 11.1], [0.0, 0.0, 11.33], [0.0, 3.94, 11.33], [4.97, 5.91, 11.48], [2.8, 1.97, 11.75], [1.66, 4.32, 12.52], [1.66, 7.5, 12.53], [4.44, 3.55, 13.08], [4.44, 0.39, 13.08], [0.08, 5.91, 13.88], [2.22, 1.97, 14.1], [2.76, 0.0, 14.23], [2.76, 3.94, 14.23], [3.29, 5.91, 14.36], [5.43, 1.97, 14.58], [1.08, 4.33, 15.38], [1.08, 7.49, 15.38], [3.83, 3.55, 15.94], [3.83, 0.39, 15.94], [2.67, 5.91, 16.74], [0.54, 1.97, 16.96], [0.0, 0.0, 17.09], [0.0, 3.94, 17.09], [4.98, 5.91, 17.22], [2.84, 1.97, 17.44], [1.68, 4.33, 18.24], [1.68, 7.49, 18.24], [4.44, 3.55, 18.8], [4.44, 0.39, 18.8], [0.08, 5.91, 19.6], [2.22, 1.97, 19.82], [2.76, 0.0, 19.95], [2.76, 3.94, 19.95], [3.29, 5.91, 20.08], [5.43, 1.97, 20.3], [1.08, 4.33, 21.1], [1.08, 7.49, 21.1], [3.83, 3.55, 21.67], [3.83, 0.39, 21.67], [2.67, 5.91, 22.46], [0.54, 1.97, 22.68], [0.0, 0.0, 22.81], [0.0, 3.94, 22.81], [4.98, 5.91, 22.94], [2.84, 1.97, 23.16], [1.68, 4.33, 23.96], [1.68, 7.49, 23.96], [4.44, 3.55, 24.53], [4.44, 0.39, 24.53], [0.09, 5.91, 25.32], [2.22, 1.97, 25.57], [2.76, 7.87, 25.67], [2.76, 3.95, 25.67], [3.3, 5.91, 25.83], [5.43, 1.97, 26.03], [1.09, 4.34, 26.82], [1.09, 7.48, 26.82], [3.83, 3.57, 27.37], [3.83, 0.37, 27.37], [2.66, 5.91, 28.23], [0.48, 1.97, 28.49], [5.49, 7.85, 28.51], [5.49, 3.97, 28.51], [4.97, 5.91, 28.76], [2.8, 1.97, 28.79], [1.59, 4.34, 29.73], [1.59, 7.48, 29.73], [0.93, 0.04, 48.37], [0.94, 3.9, 48.37], [2.93, 5.91, 47.66], [5.44, 1.98, 47.46], [2.54, 4.0, 47.37], [2.53, 7.83, 47.37], [5.54, 5.92, 47.45], [2.82, 1.97, 47.3], [4.24, 7.77, 46.3], [4.24, 4.05, 46.31], [1.54, 7.64, 45.75], [1.54, 4.18, 45.75], [0.08, 1.97, 45.01], [2.9, 5.91, 44.74], [5.46, 3.93, 44.68], [5.46, 0.01, 44.68], [2.62, 1.97, 44.75], [5.35, 5.91, 44.42], [3.86, 0.27, 43.57], [3.86, 3.67, 43.57], [1.09, 0.21, 43.06], [1.09, 3.73, 43.06], [2.64, 5.91, 42.32], [5.25, 1.97, 42.03], [2.73, 3.94, 41.98], [2.73, 0.0, 41.98], [0.21, 5.91, 41.92], [2.83, 1.97, 41.64], [4.37, 7.67, 40.9], [4.38, 4.16, 40.9], [1.62, 7.67, 40.39], [1.62, 4.16, 40.39], [0.07, 1.97, 39.65], [2.97, 5.91, 39.37], [5.49, 3.94, 39.31], [5.49, 0.0, 39.31], [2.49, 1.97, 39.25], [5.39, 5.91, 38.97], [3.84, 0.22, 38.23], [3.84, 3.73, 38.23], [1.09, 0.21, 37.72], [1.09, 3.73, 37.72], [2.64, 5.91, 36.98], [5.25, 1.97, 36.7], [2.73, 3.94, 36.64], [2.73, 0.0, 36.64], [0.21, 5.91, 36.59], [2.83, 1.97, 36.3], [4.36, 7.68, 35.55], [4.36, 4.15, 35.55], [1.6, 7.56, 35.08], [1.6, 4.26, 35.08], [0.19, 1.97, 34.21], [2.89, 5.91, 33.92], [5.49, 4.0, 33.98], [5.49, 7.82, 33.98], [2.58, 1.97, 33.94], [5.24, 5.91, 33.68], [3.92, 0.36, 32.84], [3.92, 3.58, 32.84], [1.15, 7.8, 32.41], [1.15, 4.02, 32.41], [3.11, 5.91, 31.5], [5.43, 1.97, 31.49], [2.75, 3.97, 31.29], [2.75, 7.86, 31.29], [0.07, 5.91, 31.14], [2.34, 1.97, 31.21], [4.34, 0.31, 30.17], [4.34, 3.63, 30.17]], "largest_force_eV_per_A": 0.014}, "notes_on_the_results": {"warnings": ["Alone, the slab of LaRhO₃ has states deep in its gap, as a face that isn't fully reconstructed does. Its bare levels, the dipole and the work may therefore be far from a real surface's, and so may the line-up where the crystals hardly bond.", "In the slab of NdGaO₃, the elements' potentials have shifted from the bulk's by amounts that differ by 0.27 eV, and their mean places its edges."]}, "run_times": ["structure search with the learned potential PET-MAD and D3 (150 atoms): 550 s on 16 vCPUs (Intel Xeon).", "r²SCAN+rVV10 potentials and edges of a bulk crystal in our DFT code, 2 runs (20 atoms): 6 s each on 16 vCPUs (AMD EPYC).", "HSE06 band edges of a bulk crystal in our DFT code (20 atoms): 7 s on 60 vCPUs (AMD EPYC).", "HSE06 band edges of a bulk crystal in our DFT code (20 atoms): 39 s on 60 vCPUs (Intel Xeon).", "r²SCAN+rVV10 relaxation of a slab in our DFT code, 7 runs (70 to 150 atoms): 102 to 1,445 s each on 16 vCPUs (AMD EPYC, Intel Xeon).", "r²SCAN+rVV10 single point of a slab in our DFT code, 7 runs (70 to 150 atoms): 73 to 508 s each on 16 vCPUs (Intel Xeon)."]}